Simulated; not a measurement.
{"series": "Wet etching of Si(NH₂)₂F–NHSiH₃ by HF", "what_changes": "the number of explicit waters", "about": "These values are gathered from the members' own records, and the series may have further members that aren't given here. A pair of members is compared in the methods that have both. The methods disagree on it if two put it in opposite orders, each by more than any stated margin, and it's otherwise too close to tell if one is within that margin. Signs are counted likewise. A percentage is null where the mean size is within the margin. Agreement between methods doesn't show that they're right.", "quantities": [{"quantity": "the free-energy barrier at 25 °C, in kJ/mol, as the largest rise from the separate reactants, their complex or an intermediate", "methods_and_checks": ["Each cluster is a free molecule, whose name gives the bond that breaks after a dash, or as atoms 1 and 2 of its SMILES, and one step's rate isn't a film's etch rate. The functionals' values are def2-TZVPD single points by PySCF 2.15.1, in SMD water unless another continuum is named, on B3LYP-D4's structures, which a learned potential proposed, and with B3LYP-D4's vibrations. Any CCSD(T) is Psi4 1.11's DLPNO, with MP2's correction to the basis limit and ωB97M-V's solvation. The separate reactants are the cluster alone, and the etchant with its waters, each at 1 mol/L but for water, which is pure. Every method's barrier is along the path whose top is the lowest found by ωB97M-V, though it may start from a minimum beside that path, and every method's highest free energy is on that same path, which needn't be the lowest by the other methods. These calculations missed their check against measurements. ωB97M-V's barriers are 13 kJ/mol (17%) off on average for molecules in water, and order 49 of 53 clearly different pairs rightly, but its differences are about as far off as the measured ones are large. Against films' etch rates it's 27 kJ/mol (30%) off for Si, Ge and their compounds, and 44 (54%) too low for metals' oxides. It orders only 24 of 35 clear pairs of films rightly, and wrongly makes nitride faster than silica in dilute HF, and Ge slower than Si in H₂O₂."]}, {"quantity": "the path's highest free energy above the separate reactants at 25 °C, in kJ/mol", "methods_and_checks": ["Each cluster is a free molecule, whose name gives the bond that breaks after a dash, or as atoms 1 and 2 of its SMILES, and one step's rate isn't a film's etch rate. The functionals' values are def2-TZVPD single points by PySCF 2.15.1, in SMD water unless another continuum is named, on B3LYP-D4's structures, which a learned potential proposed, and with B3LYP-D4's vibrations. Any CCSD(T) is Psi4 1.11's DLPNO, with MP2's correction to the basis limit and ωB97M-V's solvation. The separate reactants are the cluster alone, and the etchant with its waters, each at 1 mol/L but for water, which is pure. Every method's barrier is along the path whose top is the lowest found by ωB97M-V, though it may start from a minimum beside that path, and every method's highest free energy is on that same path, which needn't be the lowest by the other methods. These calculations missed their check against measurements. ωB97M-V's barriers are 13 kJ/mol (17%) off on average for molecules in water, and order 49 of 53 clearly different pairs rightly, but its differences are about as far off as the measured ones are large. Against films' etch rates it's 27 kJ/mol (30%) off for Si, Ge and their compounds, and 44 (54%) too low for metals' oxides. It orders only 24 of 35 clear pairs of films rightly, and wrongly makes nitride faster than silica in dilute HF, and Ge slower than Si in H₂O₂."], "members": [{"member": "no further water molecules", "ωB97M-V": 49.1, "PBE0-D3(BJ)": 47.7, "r²SCAN-D4": 41.3, "LC-ωPBE-D3(BJ)": 46.2, "CCSD(T)": 58.6, "ωB97M-V in C-PCM": 52.9}, {"member": "1 further water molecule", "ωB97M-V": 31.4, "PBE0-D3(BJ)": 32.0, "r²SCAN-D4": 25.1, "LC-ωPBE-D3(BJ)": 30.7, "CCSD(T)": 37.3, "ωB97M-V in C-PCM": 38.8}, {"member": "2 further water molecules", "ωB97M-V": 22.7, "PBE0-D3(BJ)": 24.3, "r²SCAN-D4": 16.6, "LC-ωPBE-D3(BJ)": 22.9, "CCSD(T)": 28.6, "ωB97M-V in C-PCM": 36.0}, {"member": "3 further water molecules", "ωB97M-V": 25.1, "PBE0-D3(BJ)": 26.7, "r²SCAN-D4": 20.7, "LC-ωPBE-D3(BJ)": 24.3, "CCSD(T)": 32.2, "ωB97M-V in C-PCM": 33.4}, {"member": "4 further water molecules", "ωB97M-V": 19.8, "PBE0-D3(BJ)": 21.4, "r²SCAN-D4": 14.9, "LC-ωPBE-D3(BJ)": 20.4, "ωB97M-V in C-PCM": 31.6}, {"member": "6 further water molecules", "ωB97M-V": 21.3, "PBE0-D3(BJ)": 27.4, "r²SCAN-D4": 19.7, "LC-ωPBE-D3(BJ)": 24.3, "ωB97M-V in C-PCM": 39.8}], "agreement": {"margin": 4.0, "all methods": {"on_each_member's_sign": {"agree": 6, "disagree": 0}, "on_each_pair's_order": {"agree": 7, "disagree": 0, "too_close_to_tell": 8}}, "PBE0-D3(BJ) against ωB97M-V": {"on_each_member's_sign": {"agree": 6, "disagree": 0}, "on_each_pair's_order": {"agree": 10, "disagree": 0, "too_close_to_tell": 5}, "mean_difference": 1.68, "mean_absolute_difference_as_percent_of_the_mean_size": 7.6, "mean_absolute_difference_in_changes_between_members_as_percent_of_their_mean_size": 22.6}, "r²SCAN-D4 against ωB97M-V": {"on_each_member's_sign": {"agree": 6, "disagree": 0}, "on_each_pair's_order": {"agree": 10, "disagree": 0, "too_close_to_tell": 5}, "mean_difference": -5.18, "mean_absolute_difference_as_percent_of_the_mean_size": 18.4, "mean_absolute_difference_in_changes_between_members_as_percent_of_their_mean_size": 21.1}, "LC-ωPBE-D3(BJ) against ωB97M-V": {"on_each_member's_sign": {"agree": 6, "disagree": 0}, "on_each_pair's_order": {"agree": 9, "disagree": 0, "too_close_to_tell": 6}, "mean_difference": -0.1, "mean_absolute_difference_as_percent_of_the_mean_size": 4.8, "mean_absolute_difference_in_changes_between_members_as_percent_of_their_mean_size": 19.3}, "ωB97M-V in C-PCM against ωB97M-V": {"on_each_member's_sign": {"agree": 6, "disagree": 0}, "on_each_pair's_order": {"agree": 7, "disagree": 0, "too_close_to_tell": 8}, "mean_difference": 10.5, "mean_absolute_difference_as_percent_of_the_mean_size": 37.2, "mean_absolute_difference_in_changes_between_members_as_percent_of_their_mean_size": 52.8}, "CCSD(T) against ωB97M-V": {"on_each_member's_sign": {"agree": 4, "disagree": 0}, "on_each_pair's_order": {"agree": 5, "disagree": 0, "too_close_to_tell": 1}, "mean_difference": 7.1, "mean_absolute_difference_as_percent_of_the_mean_size": 22.1, "mean_absolute_difference_in_changes_between_members_as_percent_of_their_mean_size": 14.0}}}]}